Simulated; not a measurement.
{"formula": "Pt5Au3", "space_group": "Cmmm", "property": "Bader charges", "method": {"name": "r²SCAN, with Bader's analysis of the density", "program": "our DFT code", "known_error": "In our tests on over 100 crystals, our DFT code's and VASP's mean charges of an element differed by 0.01 e in the median, and by about 0.3 e at most, in perchlorates, where our DFT code's match a calculation with all the electrons."}, "notes": ["A Bader charge is not an oxidation state: in a salt it's usually smaller, and in an alloy it also counts how the atoms share the space.", "Our own script averages the atoms' charges, and gives any maximum of the density on a bond between two like atoms of a non-metal or metalloid to those atoms.", "Electrons between the atoms, as in an electride, count as an atom's unless the density has a maximum there.", "The values leave out spin–orbit coupling."], "structure": {"cell": {"a": 8.104, "b": 8.01, "c": 3.96}, "sites": [["Pt", "2a", 0, 0, 0], ["Pt", "4e", 0.25, 0.25, 0], ["Pt", "4h", 0.2411, 0, 0.5], ["Au", "2b", 0.5, 0, 0], ["Au", "4j", 0, 0.2531, 0.5]], "relaxed_in": "r²SCAN", "starting_structure": "a guess, made by putting other elements into a known structure and scaling its cell"}, "values": {"mean_charges_e": {"Pt": -0.04, "Au": 0.06}, "mean_basin_volumes_Å3": {"Pt": 16.2, "Au": 15.9}}, "ground_state": {"method": "r²SCAN", "program": "our DFT code", "energy_above_hull_meV_per_atom": 67, "magnetic_order": "none"}, "run_times": {"this_property": ["Our DFT code, r²SCAN single point with Bader charges (8 atoms, 700 k-points): 34 s on 4 vCPUs (AMD EPYC)."]}}